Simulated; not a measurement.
{"material": "Fm-3m Pt(100) on Pmc2₁ AlGaN₂(010) [wurtzite (10-10)]", "family": "metals on semiconductors and insulators", "design": {"substrate": "AlGaN2", "film": "Pt", "fit": 1}, "method": "One abrupt interface between two stoichiometric slabs in vacuum, at 0 K, with the film strained to the substrate. Indices are on the axes of each space group's standard setting. Each crystal was relaxed beforehand in r²SCAN+rVV10 in VASP. The learned potential PET-MAD ranked its faces and endings, and with D3 chose the arrangement, and but for magnetic metals and some other magnets set the film's thinning and inner displacements and each slab's far face, which DFT holds as they are. r²SCAN+rVV10 in our DFT code (PAW, 480 eV, dipole correction) relaxed up to 6 Å on each side of the interface, and the same atoms of each slab alone, for up to three pairs of endings. The values are those of the pair with the highest work of separation less the cost of its two cuts, which is the potential's less what the bare slabs gain in DFT. Band edges are those of the unstrained bulk crystals in HSE06, plus any spin–orbit shift from r²SCAN in VASP, lined up by the atoms' potentials in each slab's middle, and followed to the interface along any field there.", "check_against_measurements": {"summary": "The barriers were compared with published measurements on 249 pairs, whatever face was measured and with a pair's two barriers related by its measured gap, and were 0.45 eV off for electrons and 0.53 for holes (root mean square), with the largest misses on wide gaps. Their differences between two substrates under one metal beat predicting none, though for electrons only narrowly without the gaps of over 5 eV, but those between two metals on one substrate didn't: they were 0.44 eV off against 0.38, though 70% of those measured at 0.2 eV or more had the right sign. The works were compared with those of 62 pairs, mostly from liquid drops on ceramics or glass and then raised by 28% (the median by which the solid metals' calculated surface energies exceed their liquids' measured surface tensions), and were 0.76 J/m² too high on average, most of all on nitrides, SiC and diamond, and their differences were worse than predicting none (1.04 against 0.54 J/m²). The dipole is unchecked. Where two metals' barriers were calculated to differ by 0.65 eV or more, the measured difference was typically a third of that, so a ranking of metals is the calculation's, and may not hold in real contacts. The 25 electron barriers that were calculated at 0.6 eV or less, with 1.5 eV or more for holes, were 0.5 eV too low on average. About a fifth of the library was added after this comparison: most of its magnets, ordered alloys and semimetals, every crystal of over 24 atoms, and those with Pr, Nd or a noble gas. Eleven electron barriers with those metals, seven of them Cr's, were then 0.77 eV off, or 0.43 without Cr on BN, which was 2.2 eV too low. Three more were stopped unfinished.", "properties": {"electron barrier": {"bar": "missed, with an error in a change of substrate of 0.63 eV, against a bar of 0.40 and 1.31 for predicting no change", "least_change_taken_as_resolved": "0.65 eV"}, "hole barrier": {"bar": "missed, with an error in a change of substrate of 0.80 eV, against a bar of 0.40 and 1.71 for predicting no change", "least_change_taken_as_resolved": "0.8 eV"}}, "failed": {"a barrier's change between two metals on one substrate": "an error of 0.44 eV, against a bar of 0.40 and 0.38 for predicting no change", "work of separation": "an error in a change of 1.04 J/m², against a bar of 0.45 and 0.54 for predicting no change"}}, "known_limit": "Against measurements of liquid metals on crystals with a gap, this method's works of separation did worse than predicting no change. They are those of ideal, clean faces, and can be many times the measured ones, above all on diamond, SiC and nitrides.", "warnings": ["Under this face, AlGaN₂'s ordered cell has planes with unlike shares of Ga and Al, where a random alloy's are alike. So its bare levels and the values belong to this ordering and ending, and needn't be the alloy's.", "AlGaN₂ is a small ordered cell, which stands for a crystal whose mixed atoms are usually disordered. Its gap and band edges may differ from a random one's by a few tenths of an eV.", "Nothing tests how far the two crystals would react in time, or whether this interface could be grown. Other faces, endings or oxygen contents can give very different values."], "substrate": {"formula": "AlGaN2", "space_group": "Pmc2_1", "lattice_lengths_A": [3.141, 5.435, 5.088], "face": "(010)", "cells_in_the_ending": 1, "outer_planes_before_relaxing": "GaN, AlN at 0.9 Å, AlN at 2.7 Å", "on_the_relaxed_bare_face": "each element's outermost atom lies at a depth of 0.0 Å for N, 0.2 Å for Ga and 0.8 Å for Al", "hse06_gap_eV": 4.39, "r2scan_rvv10_gap_without_spin_orbit_coupling_eV": 3.55, "spin_orbit_coupling_included": true, "bare_ionisation_energy_eV": 6.84, "bare_electron_affinity_eV": 2.45}, "film": {"formula": "Pt", "space_group": "Fm-3m", "lattice_lengths_A": [3.935, 3.935, 3.935], "face": "(100)", "cells_in_the_ending": 1, "outer_planes_before_relaxing": "Pt, Pt at 2.0 Å", "note": "The lattice lengths are the unstrained crystal's, and the bare levels the strained film's.", "bare_work_function_eV": 5.86}, "fit": "11 cells of Pt(100) on 5 of AlGaN₂(010), with [01-3] along [10-1], in 79.9 Å² and 226 atoms; the film is strained by −2.2% and −4.0% in the plane and +4.5% along its normal", "values": {"electron_barrier_eV": 2.65, "hole_barrier_eV": 1.74, "work_of_separation_J_per_m2": 3.0, "shortest_distance_across_A": 2.06, "interface_dipole_eV": 0.75}, "standard_errors": {}, "definitions": {"electron_barrier_eV": "The substrate's conduction edge less the Fermi level.", "hole_barrier_eV": "The Fermi level less the substrate's valence edge.", "work_of_separation_J_per_m2": "The energy to part the interface into two relaxed slabs, with the film still strained.", "shortest_distance_across_A": "The shortest distance between an atom of the substrate and one of the film.", "interface_dipole_eV": "How far joining raises the film's levels against the substrate's, from where a common vacuum level puts them."}, "search": ["the learned potential PET-MAD, with D3's dispersion, relaxed 32 placings, and has a work of separation of 2.89 J/m² for this one", "AlGaN₂ ends, before relaxing and in one cell of its face, in GaN, AlN at 0.9 Å, AlN at 2.7 Å", "AlGaN₂'s indices are on its ordered cell's axes, and its (010) is the (10-10) face of its parent wurtzite"], "other_endings": [], "bonding": "shortest distance across 2.06 Å (Pt–N, the film's atom first); contacts within 1.17 times their covalent radii and 0.7 Å of both atoms' shortest: Pt–N 6.3 per nm² at 2.06–2.15 Å, Pt–Ga 13.8 per nm² at 2.57–2.90 Å", "structure": {"cell_A": [[3.141, 5.088, 0.0], [-12.566, 5.088, 0.0], [0.0, 0.0, 46.08]], "symbols": "Ga N Al N N Al N Ga Ga N Al N N Al N Ga Ga N Al N N Al N Ga Ga N Al N N Al N Ga Ga N Al N N Al N Ga Ga N Al N N Al N Ga Ga N Al N N Al N Ga Ga N Al N N Al N Ga Ga N Al N N Al N Ga Ga N Al N N Al N Ga Ga N Al N N Al N Ga Ga N Al N N Al N Ga Ga N Al N N Al N Ga Ga N Al N N Al N Ga Ga N Al N N Al N Ga Ga N Al N N Al N Ga Ga N Al N N Al N Ga Ga N Al N N Al N Ga Ga N Al N N Al N Ga Ga N Al N N Al N Ga Pt Pt Pt Pt Pt Pt Pt Pt Pt Pt Pt Pt Pt Pt Pt Pt Pt Pt Pt Pt Pt Pt Pt Pt Pt Pt Pt Pt Pt Pt Pt Pt Pt Pt Pt Pt Pt Pt Pt Pt Pt Pt Pt Pt Pt Pt Pt Pt Pt Pt Pt Pt Pt Pt Pt Pt Pt Pt Pt Pt Pt Pt Pt Pt Pt Pt", "substrate_atoms": 160, "positions_from_the_learned_potential_A": [[-9.42, 5.26, 7.19], [-9.42, 7.05, 6.98], [-7.85, 7.62, 7.74], [-7.85, 9.51, 7.85], [-7.85, 6.98, 9.58], [-7.85, 5.1, 9.67], [-9.42, 9.59, 10.49], [-9.42, 7.62, 10.51], [-9.42, 5.09, 12.35], [-9.42, 7.05, 12.38], [-7.85, 7.63, 13.25], [-7.85, 9.52, 13.29], [-7.85, 6.98, 15.02], [-7.85, 5.09, 15.06], [-9.42, 9.6, 15.93], [-9.42, 7.63, 15.96], [-9.42, 5.09, 17.79], [-9.42, 7.05, 17.82], [-7.85, 7.63, 18.69], [-7.85, 9.52, 18.73], [-7.85, 6.98, 20.45], [-7.85, 5.09, 20.49], [-9.42, 9.6, 21.36], [-9.42, 7.63, 21.39], [-9.42, 5.09, 23.21], [-9.43, 7.05, 23.23], [-7.86, 7.64, 24.09], [-7.85, 9.52, 24.15], [-7.89, 6.96, 25.83], [-7.88, 5.09, 25.9], [-9.43, 9.58, 26.71], [-9.44, 7.62, 26.8], [-6.28, 5.26, 7.19], [-6.28, 7.05, 6.98], [-4.71, 7.62, 7.74], [-7.85, 4.42, 7.85], [-4.71, 6.98, 9.58], [-4.71, 5.1, 9.67], [-9.42, 4.5, 10.49], [-6.28, 7.62, 10.51], [-6.28, 5.09, 12.35], [-6.28, 7.05, 12.38], [-4.71, 7.63, 13.25], [-7.85, 4.43, 13.29], [-4.71, 6.98, 15.02], [-4.71, 5.09, 15.06], [-9.42, 4.51, 15.93], [-6.28, 7.63, 15.96], [-6.28, 5.09, 17.79], [-6.28, 7.05, 17.82], [-4.71, 7.63, 18.69], [-7.85, 4.43, 18.73], [-4.71, 6.98, 20.45], [-4.71, 5.09, 20.49], [-9.42, 4.51, 21.36], [-6.28, 7.63, 21.39], [-6.27, 5.09, 23.22], [-6.28, 7.05, 23.24], [-4.71, 7.64, 24.1], [-7.85, 4.44, 24.13], [-4.69, 6.98, 25.85], [-4.69, 5.11, 25.95], [-9.41, 4.39, 26.72], [-6.31, 7.53, 26.81], [-3.14, 5.26, 7.19], [-3.14, 7.05, 6.98], [-4.71, 2.53, 7.74], [-4.71, 4.42, 7.85], [-1.57, 6.98, 9.58], [-1.57, 5.1, 9.67], [-6.28, 4.5, 10.49], [-3.14, 7.62, 10.51], [-3.14, 5.09, 12.35], [-3.14, 7.05, 12.38], [-4.71, 2.54, 13.25], [-4.71, 4.43, 13.29], [-1.57, 6.98, 15.02], [-1.57, 5.09, 15.06], [-6.28, 4.51, 15.93], [-6.28, 2.55, 15.96], [-3.14, 5.09, 17.79], [-3.14, 7.05, 17.82], [-4.71, 2.54, 18.69], [-4.71, 4.43, 18.73], [-1.57, 6.98, 20.45], [-1.57, 5.09, 20.49], [-6.28, 4.51, 21.36], [-6.28, 2.55, 21.39], [-3.13, 5.09, 23.23], [-3.14, 7.05, 23.24], [-4.71, 2.54, 24.12], [-4.71, 4.43, 24.17], [-1.59, 6.96, 25.89], [-1.56, 5.07, 26.0], [-6.3, 4.57, 26.75], [-6.3, 2.57, 26.83], [-0.0, 0.17, 7.19], [0.0, 1.96, 6.98], [-10.99, 7.62, 7.74], [1.57, 4.42, 7.85], [-11.0, 6.98, 9.58], [-11.0, 5.1, 9.67], [-0.0, 4.5, 10.49], [-0.0, 2.53, 10.51], [0.0, 0.0, 12.35], [-0.0, 1.96, 12.38], [1.57, 2.54, 13.25], [1.57, 4.43, 13.29], [-11.0, 6.98, 15.02], [-11.0, 5.09, 15.06], [-0.0, 4.51, 15.93], [0.0, 2.55, 15.96], [0.0, 0.0, 17.79], [-0.0, 1.96, 17.82], [1.57, 2.54, 18.69], [1.57, 4.43, 18.73], [-11.0, 6.98, 20.45], [-11.0, 5.09, 20.49], [-0.0, 4.51, 21.36], [0.0, 2.55, 21.39], [-12.57, 5.09, 23.22], [-0.01, 1.96, 23.24], [1.57, 2.54, 24.09], [1.57, 4.42, 24.13], [-11.0, 6.94, 25.85], [-10.97, 5.07, 25.94], [0.03, 4.38, 26.75], [-0.03, 2.41, 26.78], [-0.0, 5.26, 7.19], [-3.14, 1.96, 6.98], [-1.57, 2.53, 7.74], [-1.57, 4.42, 7.85], [-1.57, 1.89, 9.58], [1.57, 5.1, 9.67], [-3.14, 4.5, 10.49], [-3.14, 2.53, 10.51], [0.0, 5.09, 12.35], [-3.14, 1.96, 12.38], [-1.57, 2.54, 13.25], [-1.57, 4.43, 13.29], [-1.57, 1.89, 15.02], [1.57, 5.09, 15.06], [-3.14, 4.51, 15.93], [-3.14, 2.55, 15.96], [0.0, 5.09, 17.79], [-3.14, 1.96, 17.82], [-1.57, 2.54, 18.69], [-1.57, 4.43, 18.73], [-1.57, 1.89, 20.45], [1.57, 5.09, 20.49], [-3.14, 4.51, 21.36], [-3.14, 2.55, 21.39], [-0.01, 5.09, 23.22], [-3.15, 1.96, 23.24], [-1.58, 2.55, 24.11], [-1.56, 4.44, 24.19], [-1.61, 1.84, 25.84], [1.55, 5.05, 25.91], [-3.14, 4.44, 26.76], [-3.15, 2.49, 26.86], [-8.66, 6.12, 39.1], [-9.08, 4.27, 37.1], [-8.65, 6.12, 35.05], [-9.09, 4.27, 32.99], [-8.65, 6.12, 30.94], [-9.08, 4.43, 28.77], [-10.09, 8.43, 39.1], [-10.51, 6.58, 37.1], [-10.08, 8.43, 35.05], [-10.52, 6.58, 33.0], [-10.1, 8.47, 30.91], [-10.51, 6.68, 28.93], [-10.94, 4.73, 39.1], [-8.23, 7.97, 37.1], [-10.94, 4.73, 35.05], [-8.23, 7.96, 32.99], [-10.93, 4.73, 30.95], [-8.14, 7.94, 29.0], [-1.23, 4.27, 39.1], [-1.66, 2.42, 37.1], [-1.23, 4.27, 35.05], [-1.64, 2.41, 33.0], [-1.2, 4.28, 30.96], [-1.61, 2.45, 28.97], [1.05, 5.65, 39.1], [0.63, 3.8, 37.1], [1.06, 5.65, 35.05], [0.64, 3.8, 33.0], [1.08, 5.66, 30.95], [0.62, 3.96, 28.76], [0.19, 1.95, 39.1], [-0.23, 0.1, 37.1], [0.2, 1.95, 35.05], [2.91, 5.18, 32.98], [0.21, 1.95, 30.92], [-0.14, 0.12, 28.66], [-4.95, 5.19, 39.1], [-5.37, 3.34, 37.1], [-4.94, 5.19, 35.05], [-5.38, 3.34, 33.02], [-4.95, 5.2, 30.99], [-5.31, 3.35, 29.07], [-2.66, 6.58, 39.1], [-3.09, 4.73, 37.1], [-2.66, 6.58, 35.05], [-3.08, 4.73, 33.01], [-2.66, 6.56, 30.98], [-3.06, 4.83, 28.79], [-3.52, 2.88, 39.1], [-0.8, 6.12, 37.1], [-3.51, 2.88, 35.05], [-0.8, 6.11, 33.02], [-3.49, 2.9, 31.0], [-0.78, 6.2, 28.95], [-6.37, 7.5, 39.1], [-6.8, 5.65, 37.1], [-6.37, 7.5, 35.05], [-6.81, 5.65, 33.0], [-6.36, 7.48, 30.93], [-6.68, 5.6, 28.59], [-7.23, 3.8, 39.1], [-4.51, 7.04, 37.1], [-7.23, 3.8, 35.05], [-4.53, 7.04, 33.01], [-7.26, 3.84, 30.95], [-4.52, 7.1, 28.95]], "relaxed_positions_A": [[-9.42, 5.26, 7.19], [-9.42, 7.05, 6.98], [-7.85, 7.62, 7.74], [-7.85, 9.51, 7.85], [-7.85, 6.98, 9.58], [-7.85, 5.1, 9.67], [-9.42, 9.59, 10.49], [-9.42, 7.62, 10.51], [-9.42, 5.09, 12.35], [-9.42, 7.05, 12.38], [-7.85, 7.63, 13.25], [-7.85, 9.52, 13.29], [-7.85, 6.98, 15.02], [-7.85, 5.09, 15.06], [-9.42, 9.6, 15.93], [-9.42, 7.63, 15.96], [-9.42, 5.09, 17.79], [-9.42, 7.05, 17.82], [-7.85, 7.63, 18.69], [-7.85, 9.52, 18.73], [-7.85, 6.98, 20.45], [-7.85, 5.09, 20.49], [-9.42, 9.6, 21.36], [-9.42, 7.63, 21.39], [-9.43, 5.09, 23.21], [-9.43, 7.04, 23.23], [-7.86, 7.64, 24.09], [-7.85, 9.52, 24.15], [-7.9, 6.96, 25.84], [-7.88, 5.09, 25.9], [-9.43, 9.57, 26.71], [-9.45, 7.62, 26.82], [-6.28, 5.26, 7.19], [-6.28, 7.05, 6.98], [-4.71, 7.62, 7.74], [-7.85, 4.42, 7.85], [-4.71, 6.98, 9.58], [-4.71, 5.1, 9.67], [-9.42, 4.5, 10.49], [-6.28, 7.62, 10.51], [-6.28, 5.09, 12.35], [-6.28, 7.05, 12.38], [-4.71, 7.63, 13.25], [-7.85, 4.43, 13.29], [-4.71, 6.98, 15.02], [-4.71, 5.09, 15.06], [-9.42, 4.51, 15.93], [-6.28, 7.63, 15.96], [-6.28, 5.09, 17.79], [-6.28, 7.05, 17.82], [-4.71, 7.63, 18.69], [-7.85, 4.43, 18.73], [-4.71, 6.98, 20.45], [-4.71, 5.09, 20.49], [-9.42, 4.51, 21.36], [-6.28, 7.63, 21.39], [-6.28, 5.09, 23.22], [-6.28, 7.05, 23.24], [-4.71, 7.64, 24.1], [-7.85, 4.43, 24.13], [-4.7, 6.98, 25.86], [-4.7, 5.1, 25.95], [-9.41, 4.38, 26.71], [-6.31, 7.53, 26.82], [-3.14, 5.26, 7.19], [-3.14, 7.05, 6.98], [-4.71, 2.53, 7.74], [-4.71, 4.42, 7.85], [-1.57, 6.98, 9.58], [-1.57, 5.1, 9.67], [-6.28, 4.5, 10.49], [-3.14, 7.62, 10.51], [-3.14, 5.09, 12.35], [-3.14, 7.05, 12.38], [-4.71, 2.54, 13.25], [-4.71, 4.43, 13.29], [-1.57, 6.98, 15.02], [-1.57, 5.09, 15.06], [-6.28, 4.51, 15.93], [-6.28, 2.55, 15.96], [-3.14, 5.09, 17.79], [-3.14, 7.05, 17.82], [-4.71, 2.54, 18.69], [-4.71, 4.43, 18.73], [-1.57, 6.98, 20.45], [-1.57, 5.09, 20.49], [-6.28, 4.51, 21.36], [-6.28, 2.55, 21.39], [-3.14, 5.09, 23.23], [-3.14, 7.05, 23.24], [-4.72, 2.54, 24.13], [-4.71, 4.43, 24.18], [-1.61, 6.96, 25.91], [-1.56, 5.06, 26.0], [-6.31, 4.58, 26.76], [-6.31, 2.59, 26.86], [-0.0, 0.17, 7.19], [0.0, 1.96, 6.98], [-10.99, 7.62, 7.74], [1.57, 4.42, 7.85], [-11.0, 6.98, 9.58], [-11.0, 5.1, 9.67], [-0.0, 4.5, 10.49], [-0.0, 2.53, 10.51], [0.0, 0.0, 12.35], [0.0, 1.96, 12.38], [1.57, 2.54, 13.25], [1.57, 4.43, 13.29], [-11.0, 6.98, 15.02], [-11.0, 5.09, 15.06], [0.0, 4.51, 15.93], [0.0, 2.55, 15.96], [0.0, 0.0, 17.79], [0.0, 1.96, 17.82], [1.57, 2.54, 18.69], [1.57, 4.43, 18.73], [-11.0, 6.98, 20.45], [-11.0, 5.09, 20.49], [0.0, 4.51, 21.36], [0.0, 2.55, 21.39], [-12.57, 5.09, 23.22], [-0.02, 1.96, 23.24], [1.56, 2.53, 24.1], [1.57, 4.41, 24.13], [-11.0, 6.93, 25.85], [-10.98, 5.06, 25.94], [0.03, 4.35, 26.73], [-0.04, 2.39, 26.81], [-0.0, 5.26, 7.19], [-3.14, 1.96, 6.98], [-1.57, 2.53, 7.74], [-1.57, 4.42, 7.85], [-1.57, 1.89, 9.58], [1.57, 5.1, 9.67], [-3.14, 4.5, 10.49], [-3.14, 2.53, 10.51], [0.0, 5.09, 12.35], [-3.14, 1.96, 12.38], [-1.57, 2.54, 13.25], [-1.57, 4.43, 13.29], [-1.57, 1.89, 15.02], [1.57, 5.09, 15.06], [-3.14, 4.51, 15.93], [-3.14, 2.55, 15.96], [0.0, 5.09, 17.79], [-3.14, 1.96, 17.82], [-1.57, 2.54, 18.69], [-1.57, 4.43, 18.73], [-1.57, 1.89, 20.45], [1.57, 5.09, 20.49], [-3.14, 4.51, 21.36], [-3.14, 2.55, 21.39], [-0.01, 5.09, 23.22], [-3.15, 1.96, 23.25], [-1.59, 2.55, 24.11], [-1.57, 4.44, 24.19], [-1.62, 1.82, 25.84], [1.55, 5.04, 25.9], [-3.15, 4.43, 26.77], [-3.16, 2.48, 26.88], [-8.64, 6.12, 39.12], [-9.07, 4.27, 37.12], [-8.64, 6.12, 35.07], [-9.07, 4.27, 33.01], [-8.62, 6.11, 30.95], [-9.08, 4.42, 28.76], [-10.07, 8.43, 39.12], [-10.49, 6.58, 37.12], [-10.06, 8.44, 35.07], [-10.49, 6.59, 33.01], [-10.08, 8.49, 30.93], [-10.48, 6.68, 28.99], [-10.92, 4.73, 39.12], [-8.21, 7.97, 37.12], [-10.92, 4.74, 35.07], [-8.21, 7.97, 33.0], [-10.91, 4.75, 30.99], [-8.14, 7.97, 29.04], [-1.21, 4.27, 39.12], [-1.64, 2.42, 37.12], [-1.21, 4.27, 35.07], [-1.61, 2.42, 33.01], [-1.18, 4.3, 30.99], [-1.6, 2.47, 29.02], [1.07, 5.66, 39.12], [0.64, 3.81, 37.12], [1.07, 5.66, 35.07], [0.66, 3.8, 33.02], [1.11, 5.65, 30.96], [0.62, 3.98, 28.75], [0.21, 1.96, 39.12], [-0.21, 0.11, 37.12], [0.22, 1.96, 35.07], [2.94, 5.19, 33.01], [0.23, 1.96, 30.92], [-0.12, 0.15, 28.65], [-4.93, 5.2, 39.12], [-5.35, 3.35, 37.12], [-4.92, 5.2, 35.07], [-5.37, 3.35, 33.03], [-4.93, 5.21, 31.03], [-5.3, 3.37, 29.13], [-2.64, 6.58, 39.12], [-3.07, 4.73, 37.12], [-2.64, 6.59, 35.07], [-3.06, 4.74, 33.05], [-2.64, 6.56, 31.02], [-3.04, 4.81, 28.79], [-3.5, 2.88, 39.12], [-0.78, 6.12, 37.12], [-3.49, 2.88, 35.07], [-0.76, 6.12, 33.04], [-3.46, 2.92, 31.05], [-0.77, 6.22, 29.0], [-6.36, 7.51, 39.12], [-6.78, 5.66, 37.12], [-6.35, 7.51, 35.07], [-6.8, 5.67, 33.03], [-6.33, 7.48, 30.93], [-6.67, 5.63, 28.59], [-7.21, 3.81, 39.12], [-4.5, 7.05, 37.12], [-7.21, 3.81, 35.07], [-4.51, 7.05, 33.02], [-7.24, 3.86, 30.96], [-4.47, 7.09, 29.0]], "largest_force_eV_per_A": 0.023}, "run_times": ["structure search with the learned potential PET-MAD and D3 (226 atoms): 523 s on 16 vCPUs (AMD EPYC).", "r²SCAN+rVV10 potentials and edges of a bulk crystal in our DFT code (8 atoms): 5 s on 16 vCPUs (AMD EPYC).", "HSE06 band edges of a bulk crystal in our DFT code (8 atoms): 7 s on 16 vCPUs (AMD EPYC).", "r²SCAN+rVV10 relaxation of a slab in our DFT code, 3 runs (66 to 226 atoms): 82 to 2,433 s each on 16 vCPUs (AMD EPYC).", "r²SCAN+rVV10 single point of a slab in our DFT code (226 atoms): 466 s on 60 vCPUs (AMD EPYC).", "r²SCAN+rVV10 single point of a slab in our DFT code, 2 runs (66 to 160 atoms): 248 to 289 s each on 16 vCPUs (AMD EPYC)."]}